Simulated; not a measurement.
{"material": "I4₁/amd GdVO₄(110) on R-3m ScAlCO(01-12)", "family": "junctions of semiconductors and insulators", "design": {"substrate": "ScAlCO", "film": "GdVO4", "fit": 1}, "method": "One abrupt interface between two stoichiometric slabs in vacuum, at 0 K, with the film strained to the substrate. Indices are on the axes of each space group's standard setting. Each crystal was relaxed beforehand in r²SCAN+rVV10 in VASP. The learned potential PET-MAD ranked its faces and endings, and with D3 chose the arrangement, and but for magnetic metals and some other magnets set the film's thinning and inner displacements and each slab's far face, which DFT holds as they are. r²SCAN+rVV10 in our DFT code (PAW, 480 eV, dipole correction) relaxed up to 6 Å on each side of the interface, and the same atoms of each slab alone, for up to three pairs of endings. The values are those of the pair with the highest work of separation less the cost of its two cuts, which is the potential's less what the bare slabs gain in DFT. Band edges are those of the unstrained bulk crystals in HSE06, plus any spin–orbit shift from r²SCAN in VASP, lined up by the atoms' potentials in each slab's middle, and followed to the interface along any field there.", "check_against_measurements": {"summary": "The valence offsets were compared with published measurements on 103 pairs, whatever face was measured, and the conduction offsets on 40, many of them derived from measured gaps. They were 0.91 and 0.93 eV off (root mean square). Half of the valence offsets were within 0.38 eV, but 19 missed by over 1 eV, and the worst by 3.9 eV. Sorted afterwards, those with a face that is said to be made neutral by a partly filled plane, or with a warning of a field, did no better than predicting no change, and those with a gap of over 6 eV were about 1.2 eV off. The work and the dipole are unchecked. About a fifth of the library was added after this comparison: most of its magnets, ordered alloys and semimetals, every crystal of over 24 atoms, and those with Pr, Nd or a noble gas.", "properties": {"valence offset": {"bar": "missed, with a mean error in a change of 0.92 eV, against a bar of 0.35 and 1.76 for predicting no change", "least_change_taken_as_resolved": "0.95 eV"}, "conduction offset": {"bar": "missed, with a mean error in a change of 0.70 eV, against a bar of 0.35 and 1.42 for predicting no change", "least_change_taken_as_resolved": "0.95 eV"}}}, "known_limit": "Where our DFT code holds a lanthanide's 4f shell in the core, it uses pslibrary's PAW files with an added f projector. That projector was set by agreement with VASP, so a repeat in VASP isn't wholly independent. Our DFT code often warns that a k-mesh, which is shifted off Γ, lacks the crystal's symmetry. For 107 bulk crystals with that warning, the HSE06 gaps were within 0.1 eV of VASP's. Its effect on the slabs is untested.", "warnings": ["The 4f electrons of Gd are held in the core, as for a trivalent atom, by pslibrary's PAW files with an added f projector that was set by agreement with VASP.", "Nothing tests how far the two crystals would react in time, or whether this interface could be grown. Other faces, endings or oxygen contents can give very different values."], "caution": "Some of these results are doubtful; see the notes after them.", "substrate": {"formula": "ScAlCO", "space_group": "R-3m", "lattice_lengths_A": [3.268, 3.268, 30.049], "face": "(01-12)", "cells_in_the_ending": 1, "outer_planes_before_relaxing": "Al, O at 0.3 Å, C at 0.8 Å, Sc₂ at 1.5 Å (the cut goes through a plane of Al₂O, and leaves it partly filled, with Al)", "on_the_relaxed_bare_face": "each element's outermost atom lies at a depth of 0.0 Å for Al, 0.1 Å for O, 0.4 Å for C and 1.1 Å for Sc", "hse06_gap_eV": 1.17, "r2scan_rvv10_gap_without_spin_orbit_coupling_eV": 0.6, "spin_orbit_coupling_included": false, "bare_ionisation_energy_eV": 3.65, "bare_electron_affinity_eV": 2.48}, "film": {"formula": "GdVO4", "space_group": "I4_1/amd", "lattice_lengths_A": [7.159, 7.159, 6.317], "face": "(110)", "cells_in_the_ending": 1, "outer_planes_before_relaxing": "O₂, GdV at 0.9 Å, O₂ at 1.9 Å, O₂ at 2.5 Å", "on_the_relaxed_bare_face": "each element's outermost atom lies at a depth of 0.0 Å for O, 0.9 Å for V and 1.0 Å for Gd", "note": "The lattice lengths are the unstrained crystal's, and the bare levels the strained film's.", "hse06_gap_eV": 4.46, "r2scan_rvv10_gap_without_spin_orbit_coupling_eV": 3.31, "spin_orbit_coupling_included": true, "bare_ionisation_energy_eV": 8.65, "bare_electron_affinity_eV": 4.19}, "fit": "2 cells of GdVO₄(110) on 2 of ScAlCO(01-12), with [001] along [2-1-10], in 66.6 Å² and 224 atoms; the film is strained by +3.5% and +0.7% in the plane and −2.1% along its normal", "values": {"valence_offset_eV": -4.01, "conduction_offset_eV": -0.72, "work_of_separation_J_per_m2": 1.27, "shortest_distance_across_A": 1.8, "interface_dipole_eV": 0.98, "alignment": "staggered (type II), with the lower conduction edge in GdVO₄ and the higher valence edge in ScAlCO"}, "standard_errors": {"valence_offset_eV": 0.2, "conduction_offset_eV": 0.2, "interface_dipole_eV": 0.2}, "definitions": {"valence_offset_eV": "The film's valence edge less the substrate's.", "conduction_offset_eV": "The film's conduction edge less the substrate's.", "work_of_separation_J_per_m2": "The energy to part the interface into two relaxed slabs, with the film still strained.", "shortest_distance_across_A": "The shortest distance between an atom of the substrate and one of the film.", "interface_dipole_eV": "How far joining raises the film's levels against the substrate's, from where a common vacuum level puts them.", "standard_errors": "Rough allowances for tied endings, a field in a slab, charge in r²SCAN's bands or a semimetal's gap on the k-mesh. They aren't statistical, and leave out the method's own error."}, "search": ["the learned potential PET-MAD, with D3's dispersion, relaxed 32 placings, and has a work of separation of 1.49 J/m² for this one", "ScAlCO ends, before relaxing and in one cell of its face, in Al, O at 0.3 Å, C at 0.8 Å, Sc₂ at 1.5 Å (the cut goes through a plane of Al₂O, and leaves it partly filled, with Al)", "GdVO₄ ends, before relaxing and in one cell of its face, in O₂, GdV at 0.9 Å, O₂ at 1.9 Å, O₂ at 2.5 Å", "the potential has no spin, and was given Y in place of Gd"], "other_endings": [], "bonding": "shortest distance across 1.80 Å (O–Al, the film's atom first); contacts within 1.17 times their covalent radii and 0.7 Å of both atoms' shortest: O–Al 3.0 per nm² at 1.80–1.82 Å, V–C 1.5 per nm² at 1.83 Å, O–Sc 6.0 per nm² at 2.02–2.22 Å, Gd–O 1.5 per nm² at 2.41 Å, Gd–C 1.5 per nm² at 2.51 Å", "structure": {"cell_A": [[6.537, 0.0, 0.0], [0.0, 10.192, 0.0], [0.0, 0.0, 56.0]], "symbols": "Al O C Sc Sc C O Al Al O C Sc Sc C O Al Al O C Sc Sc C O Al Al O C Sc Sc C O Al Al O C Sc Sc C O Al Al O C Sc Sc C O Al Al O C Sc Sc C O Al Al O C Sc Sc C O Al Al O C Sc Sc C O Al Al O C Sc Sc C O Al Al O C Sc Sc C O Al Al O C Sc Sc C O Al Al O C Sc Sc C O Al Al O C Sc Sc C O Al Al O C Sc Sc C O Al Al O C Sc Sc C O Al O O Gd V O O O O Gd V O O O O Gd V O O O O Gd V O O O O Gd V O O O O Gd V O O O O Gd V O O O O Gd V O O O O Gd V O O O O Gd V O O O O Gd V O O O O Gd V O O O O Gd V O O O O Gd V O O O O Gd V O O O O Gd V O O", "substrate_atoms": 128, "positions_from_the_learned_potential_A": [[0.0, 9.09, 7.21], [6.54, 7.31, 7.3], [1.63, 9.97, 7.66], [1.63, 6.6, 8.35], [6.54, 1.52, 8.34], [1.63, 2.94, 8.99], [0.0, 5.7, 9.43], [1.63, 9.67, 9.69], [6.54, 3.89, 9.73], [1.63, 7.84, 10.01], [0.0, 0.34, 10.43], [6.54, 6.98, 11.13], [1.63, 1.98, 11.12], [0.0, 3.58, 11.76], [1.63, 6.24, 12.23], [0.0, 10.18, 12.43], [1.63, 4.44, 12.55], [0.0, 8.38, 12.77], [1.63, 0.86, 13.23], [1.63, 7.57, 13.88], [0.0, 2.48, 13.88], [1.63, 4.09, 14.54], [0.0, 6.76, 15.0], [1.63, 0.51, 15.21], [0.0, 4.96, 15.33], [1.63, 8.9, 15.55], [0.0, 1.39, 16.01], [0.0, 8.1, 16.66], [1.63, 3.0, 16.66], [0.0, 4.61, 17.32], [1.63, 7.29, 17.78], [0.0, 1.04, 17.99], [1.63, 5.49, 18.12], [0.0, 9.43, 18.33], [1.63, 1.91, 18.79], [1.63, 8.62, 19.45], [0.0, 3.52, 19.45], [1.63, 5.14, 20.1], [0.0, 7.81, 20.56], [1.63, 1.56, 20.78], [3.27, 6.01, 20.9], [1.63, 9.95, 21.12], [0.0, 2.44, 21.57], [0.0, 9.14, 22.23], [1.63, 4.05, 22.23], [3.27, 5.66, 22.88], [1.63, 8.34, 23.34], [0.01, 2.08, 23.55], [1.63, 6.53, 23.69], [3.25, 0.28, 23.88], [1.64, 2.99, 24.29], [1.64, 9.58, 25.06], [6.53, 4.55, 25.0], [1.63, 6.21, 25.67], [6.51, 8.86, 26.13], [1.65, 2.63, 26.3], [3.28, 7.03, 26.48], [1.71, 0.84, 26.59], [6.53, 3.54, 27.02], [0.11, 0.24, 27.83], [1.64, 4.9, 27.81], [3.28, 6.8, 28.49], [1.57, 9.26, 28.52], [1.62, 7.65, 29.1], [3.27, 9.09, 7.21], [3.27, 7.31, 7.3], [4.9, 9.97, 7.66], [4.9, 6.6, 8.35], [3.27, 1.52, 8.34], [4.9, 2.94, 8.99], [3.27, 5.7, 9.43], [4.9, 9.67, 9.69], [3.27, 3.89, 9.73], [4.9, 7.84, 10.01], [3.27, 0.34, 10.43], [3.27, 6.98, 11.13], [4.9, 1.98, 11.12], [3.27, 3.58, 11.76], [4.9, 6.24, 12.23], [3.27, 10.18, 12.43], [4.9, 4.44, 12.55], [3.27, 8.38, 12.77], [4.9, 0.86, 13.23], [4.9, 7.57, 13.88], [3.27, 2.48, 13.88], [4.9, 4.09, 14.54], [3.27, 6.76, 15.0], [4.9, 0.51, 15.21], [3.27, 4.96, 15.33], [4.9, 8.9, 15.55], [3.27, 1.39, 16.01], [3.27, 8.1, 16.66], [4.9, 3.0, 16.66], [3.27, 4.61, 17.32], [4.9, 7.29, 17.78], [3.27, 1.04, 17.99], [4.9, 5.49, 18.12], [3.27, 9.43, 18.33], [4.9, 1.91, 18.79], [4.9, 8.62, 19.45], [3.27, 3.52, 19.45], [4.9, 5.14, 20.1], [3.27, 7.81, 20.56], [4.9, 1.56, 20.78], [6.54, 6.01, 20.9], [4.9, 9.95, 21.12], [3.27, 2.44, 21.57], [3.27, 9.14, 22.23], [4.9, 4.05, 22.23], [6.54, 5.66, 22.88], [4.9, 8.34, 23.34], [3.26, 2.08, 23.55], [4.9, 6.54, 23.69], [0.03, 0.28, 23.89], [4.9, 2.94, 24.3], [4.92, 9.72, 25.03], [3.27, 4.57, 25.0], [4.89, 6.16, 25.67], [3.32, 8.83, 26.09], [4.89, 2.62, 26.32], [6.52, 7.04, 26.39], [4.89, 0.84, 26.67], [3.26, 3.58, 27.03], [3.28, 10.13, 27.82], [4.86, 4.88, 27.83], [6.49, 6.63, 28.41], [5.05, 9.48, 28.93], [4.9, 7.71, 29.13], [3.16, 4.13, 48.79], [2.37, 7.72, 48.78], [1.14, 3.38, 47.71], [1.13, 8.48, 47.92], [3.28, 2.37, 46.98], [2.26, 9.5, 46.99], [0.61, 1.78, 46.3], [4.92, 10.09, 46.31], [2.77, 0.83, 45.43], [6.03, 0.83, 45.39], [0.6, 10.1, 44.48], [4.93, 1.75, 44.48], [3.28, 9.4, 43.88], [2.25, 2.46, 43.88], [1.13, 8.48, 42.96], [1.13, 3.38, 42.96], [3.28, 7.57, 42.03], [2.26, 4.29, 42.03], [3.89, 1.74, 41.41], [1.64, 10.11, 41.41], [6.03, 0.83, 40.49], [2.77, 0.83, 40.49], [3.87, 10.09, 39.56], [1.66, 1.77, 39.56], [3.29, 4.32, 38.93], [2.24, 7.54, 38.92], [1.13, 3.38, 38.0], [1.13, 8.48, 38.0], [3.28, 2.47, 37.08], [2.26, 9.39, 37.08], [0.62, 1.74, 36.46], [4.91, 10.11, 36.46], [2.77, 0.83, 35.53], [6.03, 0.83, 35.53], [0.59, 10.11, 34.56], [4.88, 1.72, 34.57], [3.32, 9.41, 34.04], [2.17, 2.6, 34.18], [1.18, 8.42, 32.99], [1.19, 3.45, 33.06], [3.25, 7.49, 32.42], [2.37, 4.52, 32.46], [3.42, 2.11, 31.67], [1.82, 10.09, 31.52], [5.11, 0.99, 30.67], [1.95, 1.34, 30.74], [3.17, 1.13, 29.45], [0.48, 1.32, 29.58], [6.43, 9.22, 48.79], [5.64, 2.62, 48.78], [4.41, 8.47, 47.71], [4.4, 3.38, 47.92], [0.01, 7.47, 46.98], [5.53, 4.4, 46.99], [3.88, 6.87, 46.3], [1.65, 4.99, 46.31], [6.04, 5.93, 45.43], [2.77, 5.93, 45.39], [3.87, 5.0, 44.48], [1.66, 6.85, 44.48], [0.01, 4.3, 43.88], [5.52, 7.55, 43.88], [4.4, 3.38, 42.96], [4.4, 8.48, 42.96], [0.01, 2.47, 42.03], [5.53, 9.39, 42.03], [0.62, 6.84, 41.41], [4.91, 5.02, 41.41], [2.77, 5.93, 40.49], [6.03, 5.93, 40.49], [0.6, 4.99, 39.56], [4.93, 6.86, 39.56], [0.03, 9.41, 38.93], [5.5, 2.44, 38.92], [4.4, 8.48, 38.0], [4.4, 3.38, 38.0], [0.01, 7.57, 37.08], [5.53, 4.29, 37.08], [3.89, 6.84, 36.46], [1.64, 5.02, 36.46], [6.03, 5.93, 35.53], [2.77, 5.93, 35.53], [3.96, 5.07, 34.63], [1.63, 6.82, 34.58], [6.38, 4.27, 33.75], [5.65, 7.59, 33.89], [4.24, 3.35, 33.34], [4.42, 8.51, 33.1], [0.54, 2.35, 31.87], [5.36, 9.57, 32.1], [1.27, 7.23, 30.83], [5.08, 4.65, 30.01], [3.22, 5.86, 30.82], [6.46, 5.84, 30.07], [1.37, 4.79, 29.92], [5.19, 7.08, 30.78]], "relaxed_positions_A": [[0.0, 9.09, 7.21], [6.54, 7.31, 7.3], [1.63, 9.97, 7.66], [1.63, 6.6, 8.35], [6.54, 1.52, 8.34], [1.63, 2.94, 8.99], [0.0, 5.7, 9.43], [1.63, 9.67, 9.69], [6.54, 3.89, 9.73], [1.63, 7.84, 10.01], [0.0, 0.34, 10.43], [6.54, 6.98, 11.13], [1.63, 1.98, 11.12], [0.0, 3.58, 11.76], [1.63, 6.24, 12.23], [0.0, 10.18, 12.43], [1.63, 4.44, 12.55], [0.0, 8.38, 12.77], [1.63, 0.86, 13.23], [1.63, 7.57, 13.88], [0.0, 2.48, 13.88], [1.63, 4.09, 14.54], [0.0, 6.76, 15.0], [1.63, 0.51, 15.21], [0.0, 4.96, 15.33], [1.63, 8.9, 15.55], [0.0, 1.39, 16.01], [0.0, 8.1, 16.66], [1.63, 3.0, 16.66], [0.0, 4.61, 17.32], [1.63, 7.29, 17.78], [0.0, 1.04, 17.99], [1.63, 5.49, 18.12], [0.0, 9.43, 18.33], [1.63, 1.91, 18.79], [1.63, 8.62, 19.45], [0.0, 3.52, 19.45], [1.63, 5.14, 20.1], [0.0, 7.81, 20.56], [1.63, 1.56, 20.78], [3.27, 6.01, 20.9], [1.63, 9.95, 21.12], [0.0, 2.44, 21.57], [0.0, 9.14, 22.23], [1.63, 4.05, 22.23], [3.27, 5.66, 22.88], [1.63, 8.34, 23.34], [0.01, 2.07, 23.56], [1.63, 6.54, 23.68], [3.26, 0.27, 23.88], [1.64, 2.99, 24.3], [1.64, 9.59, 25.05], [6.53, 4.55, 25.0], [1.63, 6.19, 25.68], [6.51, 8.86, 26.13], [1.66, 2.61, 26.29], [3.27, 7.03, 26.48], [1.72, 0.83, 26.58], [6.53, 3.49, 27.03], [0.11, 0.27, 27.82], [1.63, 4.87, 27.82], [3.29, 6.79, 28.48], [1.55, 9.26, 28.51], [1.63, 7.65, 29.09], [3.27, 9.09, 7.21], [3.27, 7.31, 7.3], [4.9, 9.97, 7.66], [4.9, 6.6, 8.35], [3.27, 1.52, 8.34], [4.9, 2.94, 8.99], [3.27, 5.7, 9.43], [4.9, 9.67, 9.69], [3.27, 3.89, 9.73], [4.9, 7.84, 10.01], [3.27, 0.34, 10.43], [3.27, 6.98, 11.13], [4.9, 1.98, 11.12], [3.27, 3.58, 11.76], [4.9, 6.24, 12.23], [3.27, 10.18, 12.43], [4.9, 4.44, 12.55], [3.27, 8.38, 12.77], [4.9, 0.86, 13.23], [4.9, 7.57, 13.88], [3.27, 2.48, 13.88], [4.9, 4.09, 14.54], [3.27, 6.76, 15.0], [4.9, 0.51, 15.21], [3.27, 4.96, 15.33], [4.9, 8.9, 15.55], [3.27, 1.39, 16.01], [3.27, 8.1, 16.66], [4.9, 3.0, 16.66], [3.27, 4.61, 17.32], [4.9, 7.29, 17.78], [3.27, 1.04, 17.99], [4.9, 5.49, 18.12], [3.27, 9.43, 18.33], [4.9, 1.91, 18.79], [4.9, 8.62, 19.45], [3.27, 3.52, 19.45], [4.9, 5.14, 20.1], [3.27, 7.81, 20.56], [4.9, 1.56, 20.78], [6.54, 6.01, 20.9], [4.9, 9.95, 21.12], [3.27, 2.44, 21.57], [3.27, 9.14, 22.23], [4.9, 4.05, 22.23], [6.54, 5.66, 22.88], [4.9, 8.34, 23.34], [3.26, 2.07, 23.56], [4.9, 6.54, 23.68], [0.02, 0.27, 23.89], [4.9, 2.96, 24.31], [4.91, 9.69, 25.03], [3.27, 4.58, 25.0], [4.9, 6.15, 25.68], [3.31, 8.82, 26.08], [4.89, 2.59, 26.31], [6.52, 7.05, 26.38], [4.88, 0.82, 26.66], [3.27, 3.57, 27.05], [3.27, 10.14, 27.81], [4.87, 4.84, 27.84], [6.49, 6.62, 28.4], [5.05, 9.49, 28.93], [4.9, 7.72, 29.13], [3.15, 4.11, 48.83], [2.36, 7.7, 48.82], [1.12, 3.36, 47.75], [1.12, 8.46, 47.96], [3.26, 2.36, 47.02], [2.24, 9.48, 47.03], [0.6, 1.76, 46.34], [4.91, 10.07, 46.34], [2.75, 0.82, 45.47], [6.02, 0.82, 45.43], [0.59, 10.08, 44.52], [4.91, 1.73, 44.52], [3.27, 9.38, 43.92], [2.24, 2.44, 43.91], [1.12, 8.46, 43.0], [1.12, 3.36, 43.0], [3.26, 7.55, 42.07], [2.24, 4.28, 42.07], [3.88, 1.73, 41.45], [1.63, 10.1, 41.45], [6.02, 0.82, 40.52], [2.75, 0.82, 40.53], [3.86, 10.07, 39.6], [1.65, 1.75, 39.6], [3.28, 4.3, 38.97], [2.22, 7.52, 38.96], [1.12, 3.36, 38.04], [1.12, 8.46, 38.04], [3.26, 2.45, 37.12], [2.24, 9.37, 37.12], [0.61, 1.73, 36.49], [4.9, 10.1, 36.5], [2.75, 0.82, 35.57], [6.02, 0.82, 35.57], [0.57, 10.09, 34.62], [4.87, 1.72, 34.64], [3.32, 9.38, 34.07], [2.18, 2.58, 34.2], [1.14, 8.4, 32.93], [1.18, 3.43, 33.09], [3.23, 7.48, 32.4], [2.34, 4.52, 32.5], [3.41, 2.14, 31.66], [1.8, 10.11, 31.53], [5.1, 0.98, 30.65], [1.93, 1.35, 30.73], [3.16, 1.11, 29.45], [0.48, 1.35, 29.56], [6.42, 9.21, 48.83], [5.63, 2.61, 48.82], [4.39, 8.46, 47.75], [4.39, 3.37, 47.96], [-0.01, 7.45, 47.02], [5.51, 4.38, 47.03], [3.87, 6.86, 46.34], [1.64, 4.97, 46.34], [6.02, 5.91, 45.47], [2.75, 5.91, 45.43], [3.86, 4.99, 44.52], [1.65, 6.83, 44.52], [0.0, 4.28, 43.92], [5.5, 7.54, 43.91], [4.39, 3.36, 43.0], [4.39, 8.46, 43.0], [-0.01, 2.45, 42.07], [5.51, 9.37, 42.07], [0.61, 6.82, 41.45], [4.9, 5.0, 41.45], [2.75, 5.91, 40.52], [6.02, 5.91, 40.53], [0.59, 4.97, 39.6], [4.91, 6.85, 39.6], [0.01, 9.4, 38.97], [5.49, 2.42, 38.96], [4.39, 8.46, 38.04], [4.39, 3.36, 38.04], [-0.01, 7.55, 37.12], [5.51, 4.28, 37.12], [3.88, 6.82, 36.49], [1.63, 5.0, 36.5], [6.02, 5.91, 35.57], [2.75, 5.91, 35.57], [3.93, 5.03, 34.69], [1.64, 6.81, 34.63], [6.41, 4.27, 33.83], [5.62, 7.56, 33.93], [4.27, 3.34, 33.3], [4.41, 8.48, 33.11], [0.47, 2.36, 31.93], [5.37, 9.55, 32.14], [1.27, 7.22, 30.81], [5.12, 4.65, 30.03], [3.24, 5.82, 30.8], [6.48, 5.86, 30.06], [1.36, 4.77, 29.92], [5.2, 7.09, 30.78]], "largest_force_eV_per_A": 0.047}, "notes_on_the_results": {"warnings": ["The slab of ScAlCO carries a field, by which its levels are put 0.18 eV higher at the interface than in its middle. The values are less sure for that.", "ScAlCO's bare levels, and so the dipole, are those of its partly filled plane, and may be far from a real surface's. So may the line-up, where the crystals hardly bond.", "The slab of GdVO₄ carries a field, by which its levels are put 0.14 eV lower at the interface than in its middle. The values are less sure for that.", "In the slab of GdVO₄, the elements' potentials have shifted from the bulk's by amounts that differ by 0.25 eV, and their mean places its edges.", "In r²SCAN's narrower gaps the two crystals' bands overlap, so charge that passes between them may make the offsets too small.", "The joined cell has rearranged, moving an atom of O in GdVO₄ by 1.6 Å, and another search could end elsewhere."]}, "run_times": ["structure search with the learned potential PET-MAD and D3 (224 atoms): 441 s on 16 vCPUs (Intel Xeon).", "r²SCAN+rVV10 potentials and edges of a bulk crystal in our DFT code (8 atoms): 5 s on 16 vCPUs (AMD EPYC).", "HSE06 band edges of a bulk crystal in our DFT code (8 atoms): 6 s on 16 vCPUs (AMD EPYC).", "r²SCAN+rVV10 potentials and edges of a bulk crystal in our DFT code (12 atoms): 6 s on 16 vCPUs (AMD EPYC).", "HSE06 band edges of a bulk crystal in our DFT code (12 atoms): 31 s on 16 vCPUs (AMD EPYC).", "r²SCAN+rVV10 relaxation of a slab in our DFT code, 2 runs (96 to 224 atoms): 424 to 9,972 s each on 16 vCPUs (AMD EPYC).", "r²SCAN+rVV10 single point of a slab in our DFT code, 2 runs (96 to 224 atoms): 265 to 4,012 s each on 16 vCPUs (AMD EPYC, Intel Xeon).", "r²SCAN+rVV10 relaxation of a slab in our DFT code (128 atoms): 105 s on 16 vCPUs (AMD EPYC).", "r²SCAN+rVV10 single point of a slab in our DFT code (128 atoms): 38 s on 16 vCPUs (AMD EPYC)."]}